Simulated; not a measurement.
{"material": "amorphous Si₅₈La₃₄Ti₈ oxide", "family": "silicate, aluminate and oxynitride glasses", "design": {"Al": 0, "Mg": 0, "Sr": 0, "La": 34, "Y": 0, "Sc": 0, "Ta": 0, "Ti": 8, "nitrogen": 0}, "nominal_atomic_percent": {"Si": 20.5, "La": 12.01, "Ti": 2.83, "O": 64.66}, "method": "One small cell of this glass, which a learned potential quenched from the melt. r²SCAN in the DFT code relaxed the atoms without spin, in a cell whose volume the potential had set, and HSE06 was run on the result. A gap lies between a cell's highest filled and lowest empty levels at Γ, so tail and defect states count. The formation energy is from the elements' crystals and O₂ and N₂ molecules, with no correction. The quench is many orders of magnitude faster than any real melt's, and the glass has no hydrogen or pores, so a deposited film may be denser or lighter. This composition may crystallise or unmix when it is really melted.", "check_against_measurements": "None of these values has been checked against measurements.", "atoms_in_the_cell": {"La": 10, "O": 53, "Si": 17, "Ti": 2}, "shows_crystalline_order": false, "formation_energy_ev_per_atom": -3.224, "r2scan_gap_ev": 4.077, "hse06_gap_ev": 5.43, "relaxation": {"converged": true, "steps": 9, "energy_change_ev": -0.167, "largest_force_left_ev_per_angstrom": 0.055}, "structure_from_the_learned_potential": {"cubic_cell_side_angstrom": 10.681, "positions_angstrom": {"La": [[8.69, 9.673, 8.113], [5.232, 6.044, 6.349], [10.391, 2.459, 9.381], [5.453, 2.197, 1.743], [1.059, 7.332, 4.035], [3.32, 4.816, 9.67], [1.519, 10.681, 6.184], [5.215, 2.191, 7.747], [1.614, 2.149, 2.52], [8.337, 4.335, 3.541]], "O": [[3.748, 2.729, 3.489], [10.362, 4.056, 2.131], [0.933, 4.475, 10.175], [4.942, 6.457, 8.627], [6.813, 6.788, 10.5], [3.378, 6.478, 0.462], [3.106, 0.329, 2.497], [4.901, 9.233, 3.432], [0.407, 0.511, 3.791], [8.51, 0.286, 4.24], [6.846, 0.539, 1.006], [8.764, 0.715, 9.784], [1.278, 1.413, 0.111], [9.364, 6.659, 0.305], [1.632, 8.453, 10.568], [3.34, 2.767, 0.712], [2.947, 2.327, 8.826], [7.738, 1.718, 6.295], [1.01, 6.509, 1.641], [2.419, 9.339, 4.54], [10.255, 1.358, 7.025], [1.195, 7.241, 8.288], [5.274, 0.041, 8.217], [9.726, 8.94, 3.32], [9.594, 2.941, 4.827], [5.79, 3.354, 9.886], [2.669, 8.339, 2.285], [7.064, 8.139, 8.265], [8.292, 9.105, 0.015], [9.278, 6.536, 3.901], [7.689, 7.658, 2.115], [7.594, 5.215, 5.847], [3.759, 0.323, 10.357], [6.807, 2.261, 3.791], [0.066, 8.237, 6.119], [9.393, 6.376, 7.587], [5.143, 8.216, 5.874], [7.314, 8.421, 4.499], [0.315, 9.697, 8.523], [5.05, 8.732, 9.933], [7.231, 5.032, 8.411], [6.147, 10.674, 5.23], [3.379, 1.398, 5.904], [2.967, 6.127, 4.977], [2.897, 9.411, 8.418], [6.869, 4.278, 1.515], [0.727, 5.677, 6.15], [9.233, 3.705, 7.359], [4.853, 3.554, 5.824], [8.929, 4.018, 10.385], [3.052, 5.005, 7.352], [9.405, 0.281, 1.685], [2.148, 3.602, 5.279]], "Si": [[4.28, 9.953, 9.204], [1.497, 8.709, 8.987], [3.315, 9.588, 3.182], [8.08, 7.563, 0.562], [2.251, 5.077, 5.975], [7.247, 1.111, 4.804], [0.149, 6.924, 7.061], [5.834, 9.118, 4.768], [9.711, 10.594, 3.249], [2.81, 1.659, 10.304], [8.351, 5.127, 7.274], [8.472, 7.863, 3.523], [5.944, 7.537, 9.252], [8.267, 0.044, 0.509], [2.226, 7.419, 1.003], [9.274, 2.434, 6.294], [3.611, 2.789, 5.084]], "Ti": [[7.161, 4.519, 10.361], [10.498, 5.179, 0.721]]}}, "structure_relaxed_by_dft": {"cubic_cell_side_angstrom": 10.681, "positions_angstrom": {"La": [[8.605, 9.665, 8.09], [5.216, 6.078, 6.355], [10.423, 2.384, 9.354], [5.503, 2.215, 1.734], [1.083, 7.303, 3.994], [3.311, 4.822, 9.656], [1.521, 10.628, 6.149], [5.226, 2.175, 7.737], [1.661, 2.136, 2.486], [8.341, 4.366, 3.553]], "O": [[3.762, 2.743, 3.475], [10.415, 4.064, 2.143], [0.936, 4.426, 10.203], [4.944, 6.422, 8.644], [6.697, 6.834, 10.589], [3.287, 6.53, 0.363], [3.117, 0.298, 2.49], [4.908, 9.235, 3.45], [0.432, 0.523, 3.788], [8.536, 0.33, 4.223], [6.877, 0.493, 1.067], [8.723, 0.659, 9.773], [1.324, 1.408, 0.09], [9.175, 6.479, 0.381], [1.547, 8.535, 10.584], [3.39, 2.773, 0.682], [2.966, 2.343, 8.805], [7.749, 1.755, 6.288], [0.956, 6.542, 1.6], [2.423, 9.28, 4.516], [10.257, 1.374, 7.008], [1.156, 7.263, 8.318], [5.209, 0.005, 8.12], [9.73, 8.96, 3.323], [9.613, 2.974, 4.827], [5.925, 3.288, 9.911], [2.674, 8.313, 2.262], [7.037, 8.129, 8.31], [8.319, 9.05, 0.062], [9.284, 6.572, 3.937], [7.642, 7.689, 2.191], [7.56, 5.195, 5.883], [3.794, 0.343, 10.314], [6.841, 2.318, 3.79], [0.125, 8.268, 6.101], [9.402, 6.42, 7.521], [5.138, 8.279, 5.908], [7.339, 8.467, 4.57], [0.261, 9.734, 8.499], [4.989, 8.736, 9.902], [7.322, 5.089, 8.5], [6.161, 0.045, 5.2], [3.333, 1.357, 5.841], [3.009, 6.09, 4.938], [2.832, 9.424, 8.415], [6.919, 4.273, 1.533], [0.767, 5.717, 6.128], [9.26, 3.724, 7.368], [4.822, 3.514, 5.852], [8.971, 3.835, 10.425], [3.064, 5.035, 7.348], [9.449, 0.298, 1.668], [2.144, 3.592, 5.287]], "Si": [[4.243, 9.952, 9.161], [1.428, 8.747, 8.997], [3.323, 9.557, 3.166], [8.003, 7.531, 0.633], [2.277, 5.073, 5.958], [7.273, 1.155, 4.789], [0.173, 6.952, 7.039], [5.835, 9.156, 4.793], [9.739, 10.607, 3.235], [2.848, 1.674, 10.28], [8.361, 5.148, 7.288], [8.476, 7.901, 3.566], [5.904, 7.528, 9.296], [8.276, 0.003, 0.529], [2.164, 7.457, 0.963], [9.292, 2.466, 6.286], [3.6, 2.771, 5.075]], "Ti": [[7.247, 4.454, 10.393], [10.488, 5.13, 0.728]]}}, "run_times": ["a learned potential's quench at 7 K/ps in LAMMPS, 4 melts to a run, 4 runs (399 to 402 atoms): 3,809 to 3,878 s each on 4 vCPUs (AMD EPYC).", "a learned potential's quench of 6 small cells in LAMMPS (82 atoms): 194 s on 4 vCPUs (AMD EPYC).", "r²SCAN relaxation, 6 runs (79 to 82 atoms): 59 to 116 s each on 16 vCPUs (Intel Xeon).", "r²SCAN single point, 6 runs (79 to 82 atoms): 11 to 29 s each on 16 vCPUs (Intel Xeon).", "HSE06 single point, 6 runs (79 to 82 atoms): 15 to 49 s each on 16 vCPUs (Intel Xeon)."]}